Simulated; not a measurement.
{"formula": "Rb2CeP2S7", "space_group": "C2", "property": "band gap", "method": {"name": "HSE06, without phonons or spin–orbit coupling", "program": "dft", "known_error": "We have no test on such magnets, and in our tests on 44 magnetic insulators of 3d metals HSE06 missed the measured gap by 0.7 eV on average."}, "notes": ["The least direct gap is taken within one spin.", "Coordinates of k are in the reciprocal axes of the conventional cell.", "The remaining notes are on the crystal's structure and ground state.", "r²SCAN leaves the 4f electron of trivalent Ce at the Fermi level, which can make an insulator a metal. A partly filled 4f shell has several states in r²SCAN, and a calculation can end in one that is up to 0.1 eV per atom above the lowest.", "r²SCAN+rVV10 can choose the wrong magnetic order, or give one to a crystal that really has none."], "caution": "The crystal's structure or ground state is in some doubt; see the notes after the results.", "values": {"band_gap_eV": 3.27, "gap_type": "indirect", "valence_top_at": "Γ", "conduction_bottom_at": "zone-boundary point k = (0, 0, 0.5)", "least_direct_gap_eV": 3.31, "least_direct_gap_at": "zone-boundary point k = (0, 0, 0.5)"}, "structure": {"cell": {"a": 22.787, "b": 6.771, "c": 8.805, "beta": 100.77}, "sites": [["Rb", "4c", 0.0307, 0, 0.2671], ["Rb", "4c", 0.1969, 1.0095, 0.8638], ["Ce", "4c", 0.1562, 0.5162, 0.4523], ["P", "4c", 0.0292, 0.5001, 0.6159], ["P", "4c", 0.2025, 0.9772, 0.2751], ["S", "4c", 0.0258, 0.5003, 0.2311], ["S", "4c", 0.0796, 0.7481, 0.6143], ["S", "4c", 0.0809, 0.2565, 0.6099], ["S", "4c", 0.155, 0.2255, 0.2029], ["S", "4c", 0.1582, 0.7391, 0.1676], ["S", "4c", 0.2144, 0.4993, 0.7766], ["S", "4c", 0.2123, 0.9282, 0.5095]], "relaxed_in": "r²SCAN+rVV10", "starting_structure": "a guess, made by putting other elements into another crystal's structure, and relaxing or resizing it with learned potentials"}, "ground_state": {"method": "r²SCAN+rVV10", "program": "dft", "energy_above_hull_meV_per_atom": 9, "band_gap_eV": 0.92, "magnetic_order": "ferromagnetic", "kind_of_order_is_decided_in_this_method": false}, "notes_on_the_results": {"notes": ["Both edges belong to the majority spin.", "The remaining notes are on the crystal's structure and ground state.", "The crystal's relaxation moved far from the starting structure.", "The magnetic order is undecided, since the lowest states are too close to rank with confidence.", "The gap depends on the order: in r²SCAN+rVV10 and on the same k-points, another state, with opposed spins and no net moment, has a gap that is 0.07 eV wider."]}, "run_times": {"this_property": ["HSE06 single point with band energies (24 atoms, 15 k-points, bands at 5 k-points, spin-polarised): 17 min on 32 vCPUs (Intel Xeon)."]}}